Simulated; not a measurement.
{"property": "migration barrier, by several methods", "host": "Si", "host_structure": "diamond-cubic", "defect": "interstitial Ni", "charge": 0, "unpaired_electrons": 0, "definition": "The highest point of the lowest path that was found on which the guest can travel without end in at least one direction, counted from the defect's lowest form (a form is a relaxed local minimum), at a fixed charge and spin. As for diffusion in equilibrium, the path needn't pass through that form, though a guest that starts there has to get out of it first. The guest may take a host atom's site while that atom stays beside it (within 3.3 Å for the lowest form, unless the path has a lower one, and about 4.7 Å on the way, or 0.3 Å more in the larger cell). It leaves out the energy to form the defect, and any trapping at others. That path is r²SCAN's, for travel in all three dimensions. A rough first look in r²SCAN tried the charges +2, +1 and 0, and set aside +2 and +1, for which it had no lowest form that held its carriers. This one was taken as the only one left. It needn't be the stable one at a given Fermi level.", "in_every_method": "The structures are r²SCAN's, in fixed supercells on the host's r²SCAN lattice, and the other methods' values are at those. A method shares the doubts of those that it builds on. There is no zero-point, thermal or spin–orbit term, and the two functionals have no added dispersion term. The values are for supercells with no spin polarisation, and a state with opposite moments on two parts of the defect can be lower.", "check_against_measurements": "The measured barriers were of guests and vacancies, mostly in silicon, all under 2.1 eV, and none of a halogen. RPA+ and CCSD(T) came no nearer than r²SCAN. The search can miss a lower form or path, which no later method would mend, and a measured barrier can include trapping or be along a harder direction.", "methods": [{"method": "r²SCAN", "program": "dft", "how": "Plane-wave PAW DFT, on the host's r²SCAN lattice, with the supercell fixed and all atoms free. Forms were relaxed from many starts and joined by climbing-image elastic bands, in r²SCAN at 420 eV, in 64 sites with 2×2×2 k-points. The search then went on from its low forms and hops in 216 sites with one mean-value k-point. In all it took 51 relaxations and 27 bands in r²SCAN. r²SCAN's barrier is from single points on the deciding structures, at 520 eV with 2×2×2 k-points. Those runs were made earlier, and aren't among the times below.", "known_error": "It missed 20 measured barriers in covalent semiconductors by 0.11 eV on average (at worst 0.75 too low).", "barrier_eV": 0.12}, {"method": "HSE06", "program": "dft", "how": "r²SCAN's value, plus the change from r²SCAN to HSE06 in self-consistent single points, in 64 sites at 520 eV with 2×2×2 k-points.", "known_error": "It missed 20 measured barriers in covalent semiconductors by 0.14 eV on average (at worst 0.76 too low).", "barrier_eV": 0.14}, {"method": "RPA+ on r²SCAN's orbitals", "program": "dft", "how": "r²SCAN's value, plus the change from r²SCAN to exact exchange with random-phase correlation and a local short-range correction, evaluated once on r²SCAN's orbitals. That is for the whole cell of 64 sites at 500 eV, without the cores' correlation, at the one k-point (½, ½, 0).", "known_error": "It missed 19 measured barriers in covalent semiconductors by 0.11 eV on average (at worst 0.78 too low). Another k-point moved its change by up to 0.24 eV in a test with a small gap, and by 0.03 or less in four others.", "barrier_eV": 0.1, "each_run_with_its_scf": ["6.3 minutes on 32 vCPUs, with 14 GiB", "7.5 minutes on 32 vCPUs, with 14 GiB"]}, {"method": "RPA+ on HSE06's orbitals", "program": "dft", "how": "HSE06's value, plus the change from HSE06 to exact exchange with random-phase correlation and a local short-range correction, evaluated once on HSE06's orbitals. That is for the whole cell of 64 sites at 500 eV, without the cores' correlation, at the one k-point (½, ½, 0).", "known_error": "It missed 20 measured barriers in covalent semiconductors by 0.11 eV on average (at worst 0.77 too low). Other k-points moved its change by up to 0.05 eV in five hops in Si and Ge.", "barrier_eV": 0.09, "each_run_with_its_scf": ["7.1 minutes on 32 vCPUs, with 18 GiB", "6.7 minutes on 32 vCPUs, with 18 GiB"]}, {"method": "CCSD(T) embedded in RPA+", "program": "dft", "how": "The value in RPA+ on HSE06's orbitals, plus the change when coupled cluster with singles, doubles and perturbative triples replaces it for 62 electrons on and around 1 Ni and 7 Si, in the same cell and at the same k-point. It keeps about 8 to 11 virtual natural orbitals for each occupied one, with an MP2 correction for more. The rest of the crystal stays in RPA+.", "known_error": "It missed 20 measured barriers in covalent semiconductors by 0.11 eV on average (at worst 0.73 too low). A larger region or more virtual orbitals moved it by up to 0.03 eV in five simple closed-shell hops.", "doubts": ["Some of these results are doubtful; see the notes after them."], "barrier_eV": 0.0, "each_run_with_its_scf_and_rpa": ["33.2 minutes on 32 vCPUs, with 39 GiB", "32.9 minutes on 32 vCPUs, with 39 GiB"], "notes_on_the_results": {"doubts": ["In this method r²SCAN's two structures are level within 0.03 eV, so they probably aren't its own minimum and saddle, and its own barrier may be higher."]}}], "warnings_in_those_runs": {"correlation_precision": "With these settings, the correlated method runs partly below double precision."}, "structures": {"about": "r²SCAN's places in the smaller cell, in Å, of the atoms near the change, at the minimum and then at the saddle, where like atoms are paired by nearness. The saddle needn't lie beside the minimum, so the arrows needn't show a single hop, and an atom's periodic image may be nearer to the guest than the place that is shown. A star marks CCSD(T)'s region.", "unit_cell_ang": [[5.444, 0.0, 0.0], [0.0, 5.444, 0.0], [0.0, 0.0, 5.444]], "supercell_ang": [[0.0, -10.888, 0.0], [-10.888, 0.0, 0.0], [0.0, 0.0, -10.888]], "atoms": ["Ni* 0.00 0.00 0.00 → -0.51 -0.35 -0.51", "Si* -1.93 0.87 0.87 → -1.91 0.88 0.89", "Si* 0.87 0.87 -1.94 → 0.89 0.88 -1.91", "Si* 0.87 -1.94 0.87 → 0.85 -1.88 0.85", "Si* -0.51 2.24 -0.51 → -0.51 2.19 -0.51", "Si* -0.51 -0.51 2.24 → -0.52 -0.51 2.20", "Si* 2.24 -0.51 -0.51 → 2.21 -0.51 -0.52", "Si* -1.85 -1.86 -1.86 → -1.87 -1.88 -1.87", "Si -3.25 -0.51 -0.51 → -3.22 -0.51 -0.50", "Si -0.51 -0.51 -3.26 → -0.50 -0.51 -3.22", "Si -0.51 -3.26 -0.51 → -0.51 -3.25 -0.51"]}, "run_times": ["r²SCAN single point, in the DFT code, 2 runs (65 atoms): 10 to 12 s each on 16 vCPUs (AMD EPYC).", "HSE06 single point, in the DFT code, 2 runs (65 atoms): 56 to 57 s each on 16 vCPUs (AMD EPYC).", "RPA+ single point on r²SCAN's orbitals, in the DFT code, 2 runs (65 atoms): 381 to 448 s each on 32 vCPUs (AMD EPYC).", "RPA+ single point on HSE06's orbitals, in the DFT code, 2 runs (65 atoms): 404 to 427 s each on 32 vCPUs (AMD EPYC).", "CCSD(T) within RPA+ single point on HSE06's orbitals, in the DFT code, 2 runs (65 atoms): 1,977 to 1,991 s each on 32 vCPUs (AMD EPYC)."]}